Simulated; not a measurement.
{"series": "Clusters of 6 Cu atoms", "what_changes": "the substrate", "about": "These values are gathered from the members' own records, and the series may have further members that aren't given here. A pair of members is compared in the methods that have both. The methods disagree on it if two put it in opposite orders, each by more than any stated margin, and it's otherwise too close to tell if one is within that margin. Signs are counted likewise. A percentage is null where the mean size is within the margin. Agreement between methods doesn't show that they're right.", "quantities": [{"quantity": "heaped less flat, for the whole cluster (positive if flat is lower), in eV", "methods_and_checks": ["Slab DFT in our DFT code, on the lowest flat and heaped clusters that a search with learned potentials and DFT found. Each semilocal method relaxed those, and any hybrid's or VASP's values are single points. A positive binding is a gain. One that breaks or much stretches a bond of the slab counts as reacted, and is used only where no other was found, or where most clusters react. A cluster is heaped if an atom sits on top of others, or stands over 1.2 Å above one and clearly further from the slab, so an upright one counts. Any other is called flat, and can be tilted, puckered or even three-dimensional. Either may be a saddle. This method missed our own marks against measurements. In r²SCAN+rVV10, dimers' binding on metals had a median error of 47% (0.09 eV; always guessing the measured median gives 34%), too strong in 6 of 14, with the right sign in 10 of 11 changes over 0.1 eV. Lone atoms' binding, nearly all on metals, had a median error of 26% (0.53 eV; always guessing the measured median gives 15%), too strong in 21 of 26, with the right sign in 48 of 62 changes over 0.1 eV. Whether the flat cluster of six is the lower gave the observed wetting in 50 of 59 pairs, and wrongly said 'wets' in 9 and 'does not wet' in 0, while guessing that metals alone are wetted gets 50. No nitride, silica or passivated face was among these. The search can miss a form's lowest cluster, and the slab, its mesh or a sheet's cell can be too small. A search of twice the effort from another seed, on 25 random pairs whose surface mostly stays intact, ended over 0.1 eV lower for 8 of 129 structures and as much higher for 1 (by at most 1.2 eV, or 11% of that one's binding against free atoms). It found 6 forms that the first hadn't, and missed 3. With a denser mesh (and a metal one layer thicker) or a wider sheet, the binding per atom of 12 clusters of four against free atoms moved by at most 0.09 eV (2%). Heaped less flat moved by at most 0.11 eV (10% of its mean size), but for one case whose new search missed the lowest heap, by 2.0 eV."], "members": [{"member": "4H-SiC(0001), with one H on each top Si atom", "note": "A reacted structure lies 1.5 eV lower in r²SCAN+rVV10. In PBEsol its lone adatom is another, from a wider search. Its own record lists doubts.", "r²SCAN+rVV10": -0.2, "PBEsol": 0.08, "rev-vdW-DF2": -0.62, "HSE06+D3(BJ)": -0.3}, {"member": "Ag(111)", "r²SCAN+rVV10": 0.12, "RPBE": 0.03, "PBEsol": 0.12}, {"member": "Al(111)", "r²SCAN+rVV10": 0.64, "RPBE": 0.61, "PBEsol": 0.63}, {"member": "Co(0001)", "RPBE": 0.46, "r²SCAN+rVV10": 0.44}, {"member": "Cu(100)", "note": "Its own record lists doubts.", "r²SCAN+rVV10": 0.76, "RPBE": 0.54, "PBEsol": 0.73}, {"member": "Cu(111)", "r²SCAN+rVV10": 0.43, "RPBE": 0.29, "PBEsol": 0.4}, {"member": "Ir(111)", "r²SCAN+rVV10": 0.86, "RPBE": 0.57, "PBEsol": 0.8}, {"member": "Mo(110)", "r²SCAN+rVV10": 1.05, "RPBE": 0.86, "PBEsol": 1.03}, {"member": "Mo(110), with half a layer of O in threefold hollows (2×1)", "note": "Its own record lists doubts.", "r²SCAN+rVV10": 0.26, "RPBE": -0.19, "PBEsol": 0.17}, {"member": "Pt(111)", "note": "Its own record lists doubts.", "r²SCAN+rVV10": 0.88, "RPBE": 0.6, "PBEsol": 0.82}, {"member": "Rh(111)", "note": "Its own record lists doubts.", "PBEsol": 0.92, "r²SCAN+rVV10": 0.98, "RPBE": 0.7}, {"member": "Ru(0001)", "note": "Its own record lists doubts.", "r²SCAN+rVV10": 1.06, "RPBE": 0.8, "PBEsol": 1.03}, {"member": "Ru(0001), with a full layer of H in fcc hollows", "note": "Its own record lists doubts.", "r²SCAN+rVV10": 0.05, "RPBE": -0.18, "PBEsol": 0.08}, {"member": "Ru(0001), with a quarter layer of O in hcp hollows (2×2)", "note": "Its own record lists doubts.", "r²SCAN+rVV10": 0.8}, {"member": "Si(100)-(2×1), with one Cl on each dimer atom", "note": "Its flat form's atoms differ in height by 1.8 Å, so that form isn't a level layer. A reacted structure lies 2.8 eV lower in r²SCAN+rVV10. Its own record lists doubts.", "r²SCAN+rVV10": -0.12, "PBEsol": -0.15}, {"member": "Si(100)-(2×1), with one H on each dimer atom", "note": "Its flat form's atoms differ in height by 1.6 Å, so that form isn't a level layer. A reacted structure lies 2.1 eV lower in r²SCAN+rVV10. Its own record lists doubts.", "r²SCAN+rVV10": 0.08, "PBEsol": 0.44, "rev-vdW-DF2": -0.15, "HSE06+D3(BJ)": -0.04}, {"member": "Si(100)-(2×1), with one NH₂ and one H on each dimer, and every NH₂ on the same side of the row", "note": "Its flat form's atoms differ in height by 1.6 Å, so that form isn't a level layer. A reacted structure lies 1.2 eV lower in r²SCAN+rVV10. Its own record lists doubts.", "r²SCAN+rVV10": -0.45, "PBEsol": -0.26, "rev-vdW-DF2": -0.45, "HSE06+D3(BJ)": -0.49}, {"member": "Si(100)-(2×1), with one OH and one H on each dimer, and every OH on the same side of the row", "note": "Its flat form's atoms differ in height by 1.8 Å, so that form isn't a level layer. A reacted structure lies 1.9 eV lower in r²SCAN+rVV10. Its own record lists doubts.", "r²SCAN+rVV10": -0.13, "PBEsol": 0.03, "rev-vdW-DF2": -0.02}, {"member": "Si(111), with one CH₃ on each top Si atom", "note": "A reacted structure lies 4.5 eV lower in r²SCAN+rVV10. A cluster on top may be only metastable, and bindings can't be compared between metals here. Its own record lists doubts.", "PBEsol": -0.44, "rev-vdW-DF2": -0.03, "HSE06+D3(BJ)": -0.02}, {"member": "Si(111), with one H on each top Si atom", "note": "A reacted structure lies 2.5 eV lower in r²SCAN+rVV10. Its own record lists doubts.", "r²SCAN+rVV10": 0.0, "PBEsol": 0.29, "rev-vdW-DF2": -0.14, "HSE06+D3(BJ)": -0.11}, {"member": "Si₀.₅Ge₀.₅(100)-(2×1), with one H on each dimer atom", "note": "Its flat form's atoms differ in height by 1.6 Å, so that form isn't a level layer. A reacted structure lies 2.3 eV lower in r²SCAN+rVV10. Its own record lists doubts.", "r²SCAN+rVV10": -0.23, "PBEsol": -0.05, "HSE06+D3(BJ)": -0.23}, {"member": "Ta(110)", "r²SCAN+rVV10": 1.03, "RPBE": 0.92, "PBEsol": 0.97}, {"member": "Ti(0001)", "note": "Its own record lists doubts.", "PBEsol": 1.33, "r²SCAN+rVV10": 1.27, "RPBE": 1.23}, {"member": "TiN(111), with a full layer of F in the places of the next N", "note": "Its own record lists doubts.", "r²SCAN+rVV10": -0.13, "RPBE": 0.33, "PBEsol": -0.19}, {"member": "TiN(111), with a full layer of O in the places of the next N", "note": "Its flat form's atoms differ in height by 1.1 Å, so that form isn't a level layer.", "r²SCAN+rVV10": -0.94, "RPBE": -1.2, "PBEsol": -1.09}, {"member": "TiN(111), with a full layer of O in the places of the next N, and H on one O in three", "note": "Its flat form's atoms differ in height by 1.1 Å, so that form isn't a level layer. A reacted structure lies 0.9 eV lower in r²SCAN+rVV10. In RPBE its lone adatom is another, from a wider search. Its own record lists doubts.", "r²SCAN+rVV10": -0.5, "RPBE": -0.49, "PBEsol": -0.6}, {"member": "W(110)", "r²SCAN+rVV10": 1.07, "RPBE": 0.87, "PBEsol": 1.04}, {"member": "W(110), with half a layer of O in threefold hollows (2×1)", "note": "A reacted structure lies 1.1 eV lower in r²SCAN+rVV10. Its own record lists doubts.", "RPBE": -0.45, "PBEsol": -0.04}, {"member": "a free monolayer of MoS₂, with one top S in 16 missing", "note": "Its flat form's atoms differ in height by 1.5 Å, so that form isn't a level layer. Its own record lists doubts.", "r²SCAN+rVV10": -1.33, "PBEsol": -1.2, "rev-vdW-DF2": -1.11, "HSE06+D3(BJ)": -1.31}, {"member": "bare AlN(10-10)", "note": "Its flat form's atoms differ in height by 0.8 Å, so that form isn't a level layer.", "r²SCAN+rVV10": 0.2, "PBEsol": 0.22, "rev-vdW-DF2": 0.15, "HSE06+D3(BJ)": 0.07}, {"member": "bare CoSi₂(111), ending in a Si–Co–Si trilayer", "note": "Its own record lists doubts.", "r²SCAN+rVV10": 1.19, "RPBE": 0.63}, {"member": "bare GaAs(110)", "note": "Its flat form's atoms differ in height by 0.9 Å, so that form isn't a level layer. Its heaped form reaches 2.2 Å deeper than the flat one, into the surface or a hollow of it, and so isn't a mound on top. Its own record lists doubts.", "r²SCAN+rVV10": -0.25, "PBEsol": -0.6, "rev-vdW-DF2": -0.32, "HSE06+D3(BJ)": -0.74}, {"member": "bare GaN(10-10)", "r²SCAN+rVV10": 0.07, "PBEsol": 0.02, "HSE06+D3(BJ)": -0.12}, {"member": "bare Ge(100), with buckled dimers (p(2×2))", "note": "Its heaped form reaches 2.5 Å deeper than the flat one, into the surface or a hollow of it, and so isn't a mound on top. A reacted structure lies 0.5 eV lower in r²SCAN+rVV10. In rev-vdW-DF2 its lone adatom is another, from a wider search. Its own record lists doubts.", "r²SCAN+rVV10": 0.1, "PBEsol": -0.16, "rev-vdW-DF2": -0.26, "HSE06+D3(BJ)": -0.16}, {"member": "bare IrO₂(110)", "note": "Its own record lists doubts.", "r²SCAN+rVV10": 0.73, "RPBE": 0.27, "PBEsol": 0.47}, {"member": "bare MgO(100)", "note": "Its flat form's atoms differ in height by 1.2 Å, so that form isn't a level layer.", "r²SCAN+rVV10": -0.64, "PBEsol": -0.66, "rev-vdW-DF2": -0.39, "HSE06+D3(BJ)": -0.43}, {"member": "bare NiAl(110)", "r²SCAN+rVV10": 0.6, "RPBE": 0.38}, {"member": "bare RuAl(110)", "note": "Its own record lists doubts.", "PBEsol": 0.73, "r²SCAN+rVV10": 0.74, "RPBE": 0.58}, {"member": "bare RuO₂(110)", "note": "In r²SCAN+rVV10 and RPBE its lone adatom is another, from a wider search. Its own record lists doubts.", "r²SCAN+rVV10": 0.23, "RPBE": -0.42}, {"member": "bare Si(100), with buckled dimers (p(2×2))", "note": "Its heaped form reaches 2.8 Å deeper than the flat one, into the surface or a hollow of it, and so isn't a mound on top. In HSE06+D3(BJ) a structure is from another search. Its own record lists doubts.", "r²SCAN+rVV10": 0.36, "rev-vdW-DF2": 0.51, "HSE06+D3(BJ)": 0.46}, {"member": "bare Si₀.₅Ge₀.₅(100), with buckled dimers (p(2×2))", "note": "Its heaped form reaches 2.8 Å deeper than the flat one, into the surface or a hollow of it, and so isn't a mound on top. Its own record lists doubts.", "r²SCAN+rVV10": 0.25, "PBEsol": 0.05, "HSE06+D3(BJ)": 0.33}, {"member": "bare TaC(100)", "RPBE": -0.42, "PBEsol": -0.17}, {"member": "bare TiC(100)", "r²SCAN+rVV10": 0.23, "RPBE": 0.0}, {"member": "bare TiN(100)", "note": "Its flat form's atoms differ in height by 1.1 Å, so that form isn't a level layer.", "r²SCAN+rVV10": -0.56, "RPBE": -0.51, "PBEsol": -0.55}, {"member": "bare TiN(111), ending in Ti", "note": "Its own record lists doubts.", "PBEsol": 1.27, "r²SCAN+rVV10": 1.13, "RPBE": 1.04}, {"member": "bare WC(0001), ending in W", "note": "Its own record lists doubts.", "r²SCAN+rVV10": 0.8, "RPBE": 0.57, "PBEsol": 0.83}, {"member": "bare ZrN(100)", "note": "Its flat form's atoms differ in height by 1.0 Å, so that form isn't a level layer.", "r²SCAN+rVV10": -0.42, "RPBE": -0.33, "PBEsol": -0.4}, {"member": "bare bixbyite In₂O₃(111)", "note": "Its own record lists doubts.", "r²SCAN+rVV10": -0.12, "PBEsol": -0.45, "HSE06+D3(BJ)": -0.08}, {"member": "bare cubic TaN(100), distorted", "note": "Its flat form's atoms differ in height by 0.8 Å, so that form isn't a level layer. In r²SCAN+rVV10 and RPBE its lone adatom is another, from a wider search. Its own record lists doubts.", "PBEsol": -0.13, "r²SCAN+rVV10": -0.11, "RPBE": -0.02}, {"member": "bare hexagonal La₂O₃(0001)", "r²SCAN+rVV10": 0.14, "PBEsol": 0.07, "HSE06+D3(BJ)": 0.19}, {"member": "bare monoclinic HfO₂(-111)", "r²SCAN+rVV10": 0.48, "PBEsol": 0.45, "rev-vdW-DF2": 0.35, "HSE06+D3(BJ)": 0.36}, {"member": "bare monoclinic WO₃(001)", "note": "Its flat form's atoms differ in height by 0.8 Å, so that form isn't a level layer. Its own record lists doubts.", "r²SCAN+rVV10": -0.71, "PBEsol": -0.87, "rev-vdW-DF2": -0.68, "HSE06+D3(BJ)": -0.85}, {"member": "bare monoclinic ZrO₂(-111)", "PBEsol": 0.48, "rev-vdW-DF2": 0.39, "HSE06+D3(BJ)": 0.39}, {"member": "bare rutile TiO₂(110)", "note": "Its own record lists doubts.", "r²SCAN+rVV10": -0.05, "PBEsol": -0.03, "rev-vdW-DF2": -0.18, "HSE06+D3(BJ)": -0.22}, {"member": "bare tetragonal W₂N(001), of the β-Mo₂N type", "note": "Its flat form's atoms differ in height by 1.0 Å, so that form isn't a level layer. Its own record lists doubts.", "PBEsol": 2.64, "r²SCAN+rVV10": 2.73, "RPBE": 2.22}, {"member": "bare wurtzite ZnO(10-10)", "r²SCAN+rVV10": 0.21, "PBEsol": 0.14, "rev-vdW-DF2": 0.15, "HSE06+D3(BJ)": 0.02}, {"member": "bare α-Al₂O₃(0001)", "note": "Its flat form's atoms differ in height by 1.2 Å, so that form isn't a level layer.", "r²SCAN+rVV10": 0.5, "PBEsol": 0.45, "rev-vdW-DF2": 0.45, "HSE06+D3(BJ)": 0.25}, {"member": "bare α-MoO₃(010)", "note": "Its own record lists doubts.", "r²SCAN+rVV10": 0.2, "PBEsol": 0.16, "rev-vdW-DF2": 0.11, "HSE06+D3(BJ)": -0.1}, {"member": "bare β-Mo₂N(001)", "note": "Its flat form's atoms differ in height by 1.0 Å, so that form isn't a level layer. Its own record lists doubts.", "PBEsol": 1.64, "RPBE": 1.34}, {"member": "bare β-Si₃N₄(0001)", "note": "Its own record lists doubts.", "r²SCAN+rVV10": 0.08, "PBEsol": 0.11, "rev-vdW-DF2": -0.03}, {"member": "bare θ-TaN(0001), ending in Ta", "note": "Its own record lists doubts.", "PBEsol": 1.35, "r²SCAN+rVV10": 1.47, "RPBE": 1.12}, {"member": "fluorinated α-Al₂O₃(0001), with 15.3 bridging F per nm²", "note": "Its own record lists doubts.", "r²SCAN+rVV10": -0.06, "PBEsol": -0.05, "HSE06+D3(BJ)": 0.29}, {"member": "graphene", "note": "Its flat form's atoms differ in height by 1.2 Å, so that form isn't a level layer.", "r²SCAN+rVV10": -0.19, "PBEsol": -0.33, "rev-vdW-DF2": -0.16}, {"member": "hydroxylated monoclinic HfO₂(-111), with 2.3 terminal OH and 2.3 bridging OH per nm²", "note": "Its own record lists doubts.", "r²SCAN+rVV10": 0.03, "PBEsol": -0.07, "rev-vdW-DF2": -0.05}, {"member": "monolayer 1T-HfS₂", "note": "Its flat form's atoms differ in height by 1.4 Å, so that form isn't a level layer. Its own record lists doubts.", "r²SCAN+rVV10": -0.27, "PBEsol": -0.17, "HSE06+D3(BJ)": -0.37}, {"member": "monolayer 1T-PtSe₂", "note": "Its own record lists doubts.", "r²SCAN+rVV10": 0.06, "PBEsol": 0.1, "rev-vdW-DF2": 0.08}, {"member": "monolayer 1T-SnS₂", "note": "Its flat form's atoms differ in height by 1.8 Å, so that form isn't a level layer. A reacted structure lies 3.7 eV lower in r²SCAN+rVV10. Its own record lists doubts.", "r²SCAN+rVV10": -0.39, "PBEsol": -0.42, "rev-vdW-DF2": -0.38, "HSE06+D3(BJ)": -0.65}, {"member": "monolayer MoSe₂", "r²SCAN+rVV10": -0.23, "PBEsol": -0.27, "rev-vdW-DF2": -0.15, "HSE06+D3(BJ)": -0.17}, {"member": "monolayer MoS₂", "r²SCAN+rVV10": -0.26, "PBEsol": -0.31, "rev-vdW-DF2": -0.16, "HSE06+D3(BJ)": -0.19}, {"member": "monolayer MoTe₂", "note": "Its own record lists doubts.", "r²SCAN+rVV10": -0.13, "PBEsol": -0.2, "rev-vdW-DF2": -0.1, "HSE06+D3(BJ)": -0.11}, {"member": "monolayer WSe₂", "r²SCAN+rVV10": -0.21, "rev-vdW-DF2": -0.13, "HSE06+D3(BJ)": -0.14}, {"member": "monolayer WS₂", "note": "Its flat form's atoms differ in height by 0.8 Å, so that form isn't a level layer.", "r²SCAN+rVV10": -0.25, "rev-vdW-DF2": -0.16, "HSE06+D3(BJ)": -0.17}, {"member": "monolayer h-BN", "note": "Its flat form's atoms differ in height by 1.1 Å, so that form isn't a level layer.", "r²SCAN+rVV10": -0.27, "PBEsol": -0.39, "rev-vdW-DF2": -0.12, "HSE06+D3(BJ)": -0.09}, {"member": "α-cristobalite SiO₂(101) with 4.9 Cl per nm²", "note": "Its flat form's atoms differ in height by 1.1 Å, so that form isn't a level layer. Its own record lists doubts.", "r²SCAN+rVV10": -0.72, "PBEsol": -0.72, "rev-vdW-DF2": -0.3, "HSE06+D3(BJ)": -0.39}, {"member": "α-cristobalite SiO₂(101) with 4.9 F per nm²", "note": "Its own record lists doubts.", "r²SCAN+rVV10": -0.11, "PBEsol": -0.21, "rev-vdW-DF2": 0.13, "HSE06+D3(BJ)": 0.19}, {"member": "α-cristobalite SiO₂(101) with 4.9 Si–H per nm²", "note": "Its flat form's atoms differ in height by 1.2 Å, so that form isn't a level layer. A reacted structure lies 0.7 eV lower in r²SCAN+rVV10. Its own record lists doubts.", "r²SCAN+rVV10": -1.02, "rev-vdW-DF2": -0.44, "HSE06+D3(BJ)": -0.36}, {"member": "α-cristobalite SiO₂(101) with 4.9 single silanols per nm²", "note": "Its flat form's atoms differ in height by 1.1 Å, so that form isn't a level layer. Its own record lists doubts.", "r²SCAN+rVV10": -0.37, "HSE06+D3(BJ)": -0.26}, {"member": "β-Si₃N₄(0001) with 6.0 Si–H and 6.0 NH per nm²", "note": "Its flat form's atoms differ in height by 1.0 Å, so that form isn't a level layer. A reacted structure lies 0.4 eV lower in r²SCAN+rVV10. Its own record lists doubts.", "r²SCAN+rVV10": -0.77, "PBEsol": -0.91, "rev-vdW-DF2": -0.47}, {"member": "β-Si₃N₄(10-10) with 4.5 NH₂ and 4.5 NH per nm²", "note": "Its own record lists doubts.", "r²SCAN+rVV10": -0.33, "PBEsol": -0.43, "rev-vdW-DF2": -0.18, "HSE06+D3(BJ)": -0.07}]}, {"quantity": "binding per atom, against lone adatoms, in eV"}, {"quantity": "energy per atom over the bulk metal, in eV", "methods_and_checks": ["Slab DFT in our DFT code, on the lowest flat and heaped clusters that a search with learned potentials and DFT found. Each semilocal method relaxed those, and any hybrid's or VASP's values are single points. A positive binding is a gain. One that breaks or much stretches a bond of the slab counts as reacted, and is used only where no other was found, or where most clusters react. A cluster is heaped if an atom sits on top of others, or stands over 1.2 Å above one and clearly further from the slab, so an upright one counts. Any other is called flat, and can be tilted, puckered or even three-dimensional. Either may be a saddle. This method missed our own marks against measurements. In r²SCAN+rVV10, dimers' binding on metals had a median error of 47% (0.09 eV; always guessing the measured median gives 34%), too strong in 6 of 14, with the right sign in 10 of 11 changes over 0.1 eV. Lone atoms' binding, nearly all on metals, had a median error of 26% (0.53 eV; always guessing the measured median gives 15%), too strong in 21 of 26, with the right sign in 48 of 62 changes over 0.1 eV. Whether the flat cluster of six is the lower gave the observed wetting in 50 of 59 pairs, and wrongly said 'wets' in 9 and 'does not wet' in 0, while guessing that metals alone are wetted gets 50. No nitride, silica or passivated face was among these. The search can miss a form's lowest cluster, and the slab, its mesh or a sheet's cell can be too small. A search of twice the effort from another seed, on 25 random pairs whose surface mostly stays intact, ended over 0.1 eV lower for 8 of 129 structures and as much higher for 1 (by at most 1.2 eV, or 11% of that one's binding against free atoms). It found 6 forms that the first hadn't, and missed 3. With a denser mesh (and a metal one layer thicker) or a wider sheet, the binding per atom of 12 clusters of four against free atoms moved by at most 0.09 eV (2%). Heaped less flat moved by at most 0.11 eV (10% of its mean size), but for one case whose new search missed the lowest heap, by 2.0 eV."], "members": [{"member": "4H-SiC(0001), with one H on each top Si atom", "note": "A reacted structure lies 1.5 eV lower in r²SCAN+rVV10. In PBEsol its lone adatom is another, from a wider search. Its own record lists doubts.", "r²SCAN+rVV10": 1.79, "PBEsol": 1.63, "rev-vdW-DF2": 1.55}, {"member": "Ag(111)", "r²SCAN+rVV10": 0.88, "RPBE": 0.7, "PBEsol": 0.84}, {"member": "Al(111)", "r²SCAN+rVV10": 0.48, "RPBE": 0.2, "PBEsol": 0.39}, {"member": "Co(0001)", "RPBE": 0.22, "r²SCAN+rVV10": 0.39}, {"member": "Cu(100)", "note": "Its own record lists doubts.", "RPBE": 0.25, "PBEsol": 0.32}, {"member": "Cu(111)", "RPBE": 0.4}, {"member": "Ge(100)-(2×1), with one H on each dimer atom", "note": "A reacted structure lies 2.5 eV lower in r²SCAN+rVV10. Its own record lists doubts.", "r²SCAN+rVV10": 1.3, "PBEsol": 1.12, "rev-vdW-DF2": 1.11}, {"member": "Ir(111)", "r²SCAN+rVV10": 0.17, "RPBE": 0.08, "PBEsol": 0.19}, {"member": "Mo(110)", "r²SCAN+rVV10": 0.05, "RPBE": -0.11, "PBEsol": 0.02}, {"member": "Mo(110), with half a layer of O in threefold hollows (2×1)", "note": "Its own record lists doubts.", "r²SCAN+rVV10": 0.8, "RPBE": 0.7, "PBEsol": 0.8}, {"member": "Pt(111)", "note": "Its own record lists doubts.", "r²SCAN+rVV10": 0.15, "RPBE": 0.08, "PBEsol": 0.19}, {"member": "Rh(111)", "note": "Its own record lists doubts.", "PBEsol": 0.23, "r²SCAN+rVV10": 0.26, "RPBE": 0.14}, {"member": "Ru(0001)", "note": "Its own record lists doubts.", "r²SCAN+rVV10": 0.16, "RPBE": 0.03, "PBEsol": 0.13}, {"member": "Ru(0001), with a full layer of H in fcc hollows", "note": "Its own record lists doubts.", "r²SCAN+rVV10": 0.82, "RPBE": 0.7, "PBEsol": 0.76}, {"member": "Ru(0001), with a quarter layer of O in hcp hollows (2×2)", "note": "Its own record lists doubts."}, {"member": "Si(100)-(2×1), with one Cl on each dimer atom", "note": "Its flat form's atoms differ in height by 1.8 Å, so that form isn't a level layer. A reacted structure lies 2.8 eV lower in r²SCAN+rVV10. Its own record lists doubts.", "r²SCAN+rVV10": 1.25, "PBEsol": 1.07, "rev-vdW-DF2": 1.15}, {"member": "Si(100)-(2×1), with one H on each dimer atom", "note": "Its flat form's atoms differ in height by 1.6 Å, so that form isn't a level layer. A reacted structure lies 2.1 eV lower in r²SCAN+rVV10. Its own record lists doubts.", "r²SCAN+rVV10": 1.25, "PBEsol": 1.05, "rev-vdW-DF2": 1.11}, {"member": "Si(100)-(2×1), with one NH₂ and one H on each dimer, and every NH₂ on the same side of the row", "note": "Its flat form's atoms differ in height by 1.6 Å, so that form isn't a level layer. A reacted structure lies 1.2 eV lower in r²SCAN+rVV10. Its own record lists doubts.", "r²SCAN+rVV10": 1.12, "PBEsol": 0.95, "rev-vdW-DF2": 1.0}, {"member": "Si(100)-(2×1), with one OH and one H on each dimer, and every OH on the same side of the row", "note": "Its flat form's atoms differ in height by 1.8 Å, so that form isn't a level layer. A reacted structure lies 1.9 eV lower in r²SCAN+rVV10. Its own record lists doubts.", "r²SCAN+rVV10": 1.2, "PBEsol": 1.02, "rev-vdW-DF2": 1.1}, {"member": "Si(110), with one H on each top Si atom", "note": "A reacted structure lies 3.5 eV lower in r²SCAN+rVV10. Its own record lists doubts.", "r²SCAN+rVV10": 1.52, "PBEsol": 1.33, "rev-vdW-DF2": 1.35}, {"member": "Si(111), with one CH₃ on each top Si atom", "note": "A reacted structure lies 4.5 eV lower in r²SCAN+rVV10. A cluster on top may be only metastable, and bindings can't be compared between metals here. Its own record lists doubts.", "r²SCAN+rVV10": 1.88, "PBEsol": 1.8, "rev-vdW-DF2": 1.62}, {"member": "Si(111), with one H on each top Si atom", "note": "A reacted structure lies 2.5 eV lower in r²SCAN+rVV10. Its own record lists doubts.", "r²SCAN+rVV10": 1.42, "PBEsol": 1.22, "rev-vdW-DF2": 1.24}, {"member": "Si₀.₅Ge₀.₅(100)-(2×1), with one H on each dimer atom", "note": "Its flat form's atoms differ in height by 1.6 Å, so that form isn't a level layer. A reacted structure lies 2.3 eV lower in r²SCAN+rVV10. Its own record lists doubts.", "r²SCAN+rVV10": 1.29, "PBEsol": 1.13, "rev-vdW-DF2": 1.14}, {"member": "Ta(110)", "r²SCAN+rVV10": -0.08, "RPBE": -0.26, "PBEsol": -0.06}, {"member": "Ti(0001)", "note": "Its own record lists doubts.", "PBEsol": -0.03, "r²SCAN+rVV10": 0.12, "RPBE": -0.19}, {"member": "TiN(111), with a full layer of F in the places of the next N", "note": "Its own record lists doubts.", "r²SCAN+rVV10": 1.92, "RPBE": 1.34, "PBEsol": 1.89}, {"member": "TiN(111), with a full layer of NH in the places of the next N", "note": "A reacted structure lies 0.8 eV lower in r²SCAN+rVV10. Its own record lists doubts.", "r²SCAN+rVV10": 1.58, "RPBE": 1.34, "PBEsol": 1.49}, {"member": "TiN(111), with a full layer of O in the places of the next N", "note": "Its flat form's atoms differ in height by 1.1 Å, so that form isn't a level layer.", "r²SCAN+rVV10": 1.36, "RPBE": 1.06, "PBEsol": 1.34}, {"member": "TiN(111), with a full layer of O in the places of the next N, and H on one O in three", "note": "Its flat form's atoms differ in height by 1.1 Å, so that form isn't a level layer. A reacted structure lies 0.9 eV lower in r²SCAN+rVV10. In RPBE its lone adatom is another, from a wider search. Its own record lists doubts.", "r²SCAN+rVV10": 1.49, "RPBE": 1.18, "PBEsol": 1.46}, {"member": "W(110)", "r²SCAN+rVV10": -0.06, "RPBE": -0.19, "PBEsol": -0.07}, {"member": "W(110), with half a layer of O in threefold hollows (2×1)", "note": "A reacted structure lies 1.1 eV lower in r²SCAN+rVV10. Its own record lists doubts.", "r²SCAN+rVV10": 0.81, "RPBE": 0.66, "PBEsol": 0.8}, {"member": "a free monolayer of MoS₂, with one top S in 16 missing", "note": "Its flat form's atoms differ in height by 1.5 Å, so that form isn't a level layer. Its own record lists doubts.", "r²SCAN+rVV10": 1.11, "PBEsol": 1.05, "rev-vdW-DF2": 1.0}, {"member": "bare AlN(10-10)", "note": "Its flat form's atoms differ in height by 0.8 Å, so that form isn't a level layer.", "r²SCAN+rVV10": 0.87, "PBEsol": 0.81, "rev-vdW-DF2": 0.7}, {"member": "bare CoSi₂(111), ending in a Si–Co–Si trilayer", "note": "Its own record lists doubts.", "r²SCAN+rVV10": -0.06, "RPBE": -0.09}, {"member": "bare GaAs(110)", "note": "Its flat form's atoms differ in height by 0.9 Å, so that form isn't a level layer. Its heaped form reaches 2.2 Å deeper than the flat one, into the surface or a hollow of it, and so isn't a mound on top. Its own record lists doubts.", "r²SCAN+rVV10": 0.96, "PBEsol": 0.84, "rev-vdW-DF2": 0.82}, {"member": "bare GaN(10-10)", "r²SCAN+rVV10": 0.85, "PBEsol": 0.84, "rev-vdW-DF2": 0.7}, {"member": "bare Ge(100), with buckled dimers (p(2×2))", "note": "Its heaped form reaches 2.5 Å deeper than the flat one, into the surface or a hollow of it, and so isn't a mound on top. A reacted structure lies 0.5 eV lower in r²SCAN+rVV10. In rev-vdW-DF2 its lone adatom is another, from a wider search. Its own record lists doubts.", "r²SCAN+rVV10": 0.71, "PBEsol": 0.65, "rev-vdW-DF2": 0.59}, {"member": "bare InP(110)", "note": "Its flat form's atoms differ in height by 3.9 Å, so that form isn't a level layer. A reacted structure lies 2.3 eV lower in r²SCAN+rVV10. Its own record lists doubts.", "r²SCAN+rVV10": 0.84, "PBEsol": 0.72}, {"member": "bare IrO₂(110)", "note": "Its own record lists doubts.", "r²SCAN+rVV10": 0.29, "RPBE": 0.33, "PBEsol": 0.43}, {"member": "bare MgO(100)", "note": "Its flat form's atoms differ in height by 1.2 Å, so that form isn't a level layer.", "r²SCAN+rVV10": 1.46, "PBEsol": 1.41, "rev-vdW-DF2": 1.29}, {"member": "bare NiAl(110)", "r²SCAN+rVV10": 0.43}, {"member": "bare RuAl(110)", "note": "Its own record lists doubts.", "PBEsol": 0.2, "r²SCAN+rVV10": 0.26, "RPBE": 0.09}, {"member": "bare RuO₂(110)", "note": "In r²SCAN+rVV10 and RPBE its lone adatom is another, from a wider search. Its own record lists doubts.", "PBEsol": 0.75, "r²SCAN+rVV10": 0.69, "RPBE": 0.57}, {"member": "bare Si(100), with buckled dimers (p(2×2))", "note": "Its heaped form reaches 2.8 Å deeper than the flat one, into the surface or a hollow of it, and so isn't a mound on top. In HSE06+D3(BJ) a structure is from another search. Its own record lists doubts.", "r²SCAN+rVV10": 0.42, "PBEsol": 0.37, "rev-vdW-DF2": 0.36}, {"member": "bare Si₀.₅Ge₀.₅(100), with buckled dimers (p(2×2))", "note": "Its heaped form reaches 2.8 Å deeper than the flat one, into the surface or a hollow of it, and so isn't a mound on top. Its own record lists doubts.", "r²SCAN+rVV10": 0.59, "PBEsol": 0.56, "rev-vdW-DF2": 0.54}, {"member": "bare TaC(100)", "r²SCAN+rVV10": 0.69, "PBEsol": 0.64}, {"member": "bare TiC(100)", "r²SCAN+rVV10": 0.71, "RPBE": 0.57, "PBEsol": 0.63}, {"member": "bare TiN(100)", "note": "Its flat form's atoms differ in height by 1.1 Å, so that form isn't a level layer.", "r²SCAN+rVV10": 1.05, "RPBE": 0.89, "PBEsol": 1.02}, {"member": "bare TiN(111), ending in Ti", "note": "Its own record lists doubts.", "PBEsol": -0.06, "r²SCAN+rVV10": 0.02, "RPBE": -0.23}, {"member": "bare WC(0001), ending in W", "note": "Its own record lists doubts.", "r²SCAN+rVV10": 0.1, "RPBE": -0.04, "PBEsol": 0.06}, {"member": "bare ZrN(100)", "note": "Its flat form's atoms differ in height by 1.0 Å, so that form isn't a level layer.", "r²SCAN+rVV10": 0.81, "RPBE": 0.69, "PBEsol": 0.81}, {"member": "bare bixbyite In₂O₃(111)", "note": "Its own record lists doubts.", "r²SCAN+rVV10": 1.06, "PBEsol": 0.97, "rev-vdW-DF2": 0.83}, {"member": "bare cubic TaN(100), distorted", "note": "Its flat form's atoms differ in height by 0.8 Å, so that form isn't a level layer. In r²SCAN+rVV10 and RPBE its lone adatom is another, from a wider search. Its own record lists doubts.", "PBEsol": 0.84, "r²SCAN+rVV10": 0.88, "RPBE": 0.74}, {"member": "bare hexagonal La₂O₃(0001)", "r²SCAN+rVV10": 1.32, "PBEsol": 1.29, "rev-vdW-DF2": 1.14}, {"member": "bare monoclinic HfO₂(-111)", "r²SCAN+rVV10": 1.21, "PBEsol": 1.21, "rev-vdW-DF2": 1.09}, {"member": "bare monoclinic WO₃(001)", "note": "Its flat form's atoms differ in height by 0.8 Å, so that form isn't a level layer. Its own record lists doubts.", "r²SCAN+rVV10": 0.94, "PBEsol": 0.9, "rev-vdW-DF2": 0.81}, {"member": "bare monoclinic ZrO₂(-111)", "r²SCAN+rVV10": 1.22, "PBEsol": 1.21, "rev-vdW-DF2": 1.09}, {"member": "bare rutile TiO₂(110)", "note": "Its own record lists doubts.", "r²SCAN+rVV10": 1.26, "PBEsol": 1.28, "rev-vdW-DF2": 1.12}, {"member": "bare tetragonal W₂N(001), of the β-Mo₂N type", "note": "Its flat form's atoms differ in height by 1.0 Å, so that form isn't a level layer. Its own record lists doubts.", "PBEsol": 0.12, "r²SCAN+rVV10": 0.14, "RPBE": 0.08}, {"member": "bare wurtzite ZnO(10-10)", "r²SCAN+rVV10": 1.07, "PBEsol": 1.08, "rev-vdW-DF2": 0.92}, {"member": "bare α-Al₂O₃(0001)", "note": "Its flat form's atoms differ in height by 1.2 Å, so that form isn't a level layer.", "r²SCAN+rVV10": 1.19, "PBEsol": 1.19, "rev-vdW-DF2": 1.03}, {"member": "bare α-MoO₃(010)", "note": "Its own record lists doubts.", "r²SCAN+rVV10": 1.0, "PBEsol": 0.99, "rev-vdW-DF2": 0.87}, {"member": "bare β-Mo₂N(001)", "note": "Its flat form's atoms differ in height by 1.0 Å, so that form isn't a level layer. Its own record lists doubts.", "PBEsol": 0.35, "r²SCAN+rVV10": 0.42, "RPBE": 0.3}, {"member": "bare β-Si₃N₄(0001)", "note": "Its own record lists doubts.", "r²SCAN+rVV10": 0.3, "PBEsol": 0.25, "rev-vdW-DF2": 0.2}, {"member": "bare θ-TaN(0001), ending in Ta", "note": "Its own record lists doubts.", "PBEsol": -0.25, "r²SCAN+rVV10": -0.25, "RPBE": -0.38}, {"member": "fluorinated α-Al₂O₃(0001), with 15.3 bridging F per nm²", "note": "Its own record lists doubts.", "r²SCAN+rVV10": 1.97, "PBEsol": 1.92, "rev-vdW-DF2": 1.65}, {"member": "graphene", "note": "Its flat form's atoms differ in height by 1.2 Å, so that form isn't a level layer.", "r²SCAN+rVV10": 1.84, "PBEsol": 1.77, "rev-vdW-DF2": 1.58}, {"member": "hydroxylated monoclinic HfO₂(-111), with 2.3 terminal OH and 2.3 bridging OH per nm²", "note": "Its own record lists doubts.", "r²SCAN+rVV10": 1.43, "PBEsol": 1.43, "rev-vdW-DF2": 1.26}, {"member": "hydroxylated α-Al₂O₃(0001), with 15.3 bridging OH per nm²", "note": "In PBEsol its lone adatom is another, from a wider search. Its own record lists doubts.", "r²SCAN+rVV10": 1.59, "PBEsol": 1.56, "rev-vdW-DF2": 1.36}, {"member": "monolayer 1T-HfS₂", "note": "Its flat form's atoms differ in height by 1.4 Å, so that form isn't a level layer. Its own record lists doubts.", "r²SCAN+rVV10": 1.36, "PBEsol": 1.19, "rev-vdW-DF2": 1.15}, {"member": "monolayer 1T-PtSe₂", "note": "Its own record lists doubts.", "r²SCAN+rVV10": 1.36, "PBEsol": 1.27, "rev-vdW-DF2": 1.17}, {"member": "monolayer 1T-SnS₂", "note": "Its flat form's atoms differ in height by 1.8 Å, so that form isn't a level layer. A reacted structure lies 3.7 eV lower in r²SCAN+rVV10. Its own record lists doubts.", "r²SCAN+rVV10": 1.16, "PBEsol": 1.0, "rev-vdW-DF2": 0.9}, {"member": "monolayer MoSe₂", "r²SCAN+rVV10": 1.52, "PBEsol": 1.44, "rev-vdW-DF2": 1.31}, {"member": "monolayer MoS₂", "r²SCAN+rVV10": 1.44, "PBEsol": 1.37, "rev-vdW-DF2": 1.25}, {"member": "monolayer MoTe₂", "note": "Its own record lists doubts.", "r²SCAN+rVV10": 1.49, "PBEsol": 1.38, "rev-vdW-DF2": 1.28}, {"member": "monolayer WSe₂", "r²SCAN+rVV10": 1.59, "PBEsol": 1.51, "rev-vdW-DF2": 1.37}, {"member": "monolayer WS₂", "note": "Its flat form's atoms differ in height by 0.8 Å, so that form isn't a level layer.", "r²SCAN+rVV10": 1.54, "PBEsol": 1.46, "rev-vdW-DF2": 1.32}, {"member": "monolayer h-BN", "note": "Its flat form's atoms differ in height by 1.1 Å, so that form isn't a level layer.", "r²SCAN+rVV10": 1.84, "PBEsol": 1.78, "rev-vdW-DF2": 1.57}, {"member": "α-cristobalite SiO₂(101) with 2.4 OSiMe₃ and 2.4 OH per nm²", "note": "Its own record lists doubts.", "r²SCAN+rVV10": 1.72, "PBEsol": 1.67, "rev-vdW-DF2": 1.51}, {"member": "α-cristobalite SiO₂(101) with 4.9 Cl per nm²", "note": "Its flat form's atoms differ in height by 1.1 Å, so that form isn't a level layer. Its own record lists doubts.", "r²SCAN+rVV10": 1.84, "PBEsol": 1.76, "rev-vdW-DF2": 1.62}, {"member": "α-cristobalite SiO₂(101) with 4.9 F per nm²", "note": "Its own record lists doubts.", "r²SCAN+rVV10": 1.93, "PBEsol": 1.88, "rev-vdW-DF2": 1.65}, {"member": "α-cristobalite SiO₂(101) with 4.9 NH₂ per nm²", "note": "Its own record lists doubts.", "r²SCAN+rVV10": 1.63, "PBEsol": 1.58, "rev-vdW-DF2": 1.41}, {"member": "α-cristobalite SiO₂(101) with 4.9 Si–CH₃ per nm²", "note": "Its own record lists doubts.", "r²SCAN+rVV10": 1.85, "PBEsol": 1.78, "rev-vdW-DF2": 1.61}, {"member": "α-cristobalite SiO₂(101) with 4.9 Si–H per nm²", "note": "Its flat form's atoms differ in height by 1.2 Å, so that form isn't a level layer. A reacted structure lies 0.7 eV lower in r²SCAN+rVV10. Its own record lists doubts.", "r²SCAN+rVV10": 1.7, "PBEsol": 1.56, "rev-vdW-DF2": 1.53}, {"member": "α-cristobalite SiO₂(101) with 4.9 single silanols per nm²", "note": "Its flat form's atoms differ in height by 1.1 Å, so that form isn't a level layer. Its own record lists doubts.", "r²SCAN+rVV10": 1.74, "PBEsol": 1.69, "rev-vdW-DF2": 1.5}, {"member": "β-Si₃N₄(0001) with 6.0 Si–H and 6.0 NH per nm²", "note": "Its flat form's atoms differ in height by 1.0 Å, so that form isn't a level layer. A reacted structure lies 0.4 eV lower in r²SCAN+rVV10. Its own record lists doubts.", "r²SCAN+rVV10": 1.67, "PBEsol": 1.55, "rev-vdW-DF2": 1.46}, {"member": "β-Si₃N₄(10-10) with 4.5 NH₂ and 4.5 NH per nm²", "note": "Its own record lists doubts.", "r²SCAN+rVV10": 1.46, "PBEsol": 1.39, "rev-vdW-DF2": 1.25}, {"member": "θ-TaN(0001), with a full layer of NH in the places of the next N", "note": "A reacted structure lies 2.2 eV lower in PBEsol. Its own record lists doubts.", "PBEsol": 1.54, "r²SCAN+rVV10": 1.56, "RPBE": 1.33}]}]}